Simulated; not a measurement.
{"material": "P4₂/mnm IrO₂(110) on I222 Ag₂BaSnS₄(001)", "family": "metals on semiconductors and insulators", "design": {"substrate": "Ag2BaSnS4", "film": "IrO2", "fit": 1}, "method": "One abrupt interface between two stoichiometric slabs in vacuum, at 0 K, with the film strained to the substrate. Indices are on the axes of each space group's standard setting. Each crystal was relaxed beforehand in r²SCAN+rVV10 in VASP. The learned potential PET-MAD ranked its faces and endings, and with D3 chose the arrangement, and but for magnetic metals and some other magnets set the film's thinning and inner displacements and each slab's far face, which DFT holds as they are. r²SCAN+rVV10 in our DFT code (PAW, 480 eV, dipole correction) relaxed up to 6 Å on each side of the interface, and the same atoms of each slab alone, for up to three pairs of endings. The values are those of the pair with the highest work of separation less the cost of its two cuts, which is the potential's less what the bare slabs gain in DFT. Band edges are those of the unstrained bulk crystals in HSE06, plus any spin–orbit shift from r²SCAN in VASP, lined up by the atoms' potentials in each slab's middle, and followed to the interface along any field there.", "check_against_measurements": {"summary": "The barriers were compared with published measurements on 249 pairs, whatever face was measured and with a pair's two barriers related by its measured gap, and were 0.45 eV off for electrons and 0.53 for holes (root mean square), with the largest misses on wide gaps. Their differences between two substrates under one metal beat predicting none, though for electrons only narrowly without the gaps of over 5 eV, but those between two metals on one substrate didn't: they were 0.44 eV off against 0.38, though 70% of those measured at 0.2 eV or more had the right sign. The works were compared with those of 62 pairs, mostly from liquid drops on ceramics or glass and then raised by 28% (the median by which the solid metals' calculated surface energies exceed their liquids' measured surface tensions), and were 0.76 J/m² too high on average, most of all on nitrides, SiC and diamond, and their differences were worse than predicting none (1.04 against 0.54 J/m²). The dipole is unchecked. Where two metals' barriers were calculated to differ by 0.65 eV or more, the measured difference was typically a third of that, so a ranking of metals is the calculation's, and may not hold in real contacts. The 25 electron barriers that were calculated at 0.6 eV or less, with 1.5 eV or more for holes, were 0.5 eV too low on average. About a fifth of the library was added after this comparison: most of its magnets, ordered alloys and semimetals, every crystal of over 24 atoms, and those with Pr, Nd or a noble gas. Eleven electron barriers with those metals, seven of them Cr's, were then 0.77 eV off, or 0.43 without Cr on BN, which was 2.2 eV too low. Three more were stopped unfinished.", "properties": {"electron barrier": {"bar": "missed, with an error in a change of substrate of 0.63 eV, against a bar of 0.40 and 1.31 for predicting no change", "least_change_taken_as_resolved": "0.65 eV"}, "hole barrier": {"bar": "missed, with an error in a change of substrate of 0.80 eV, against a bar of 0.40 and 1.71 for predicting no change", "least_change_taken_as_resolved": "0.8 eV"}}, "failed": {"a barrier's change between two metals on one substrate": "an error of 0.44 eV, against a bar of 0.40 and 0.38 for predicting no change", "work of separation": "an error in a change of 1.04 J/m², against a bar of 0.45 and 0.54 for predicting no change"}}, "known_limit": "Against measurements of liquid metals on crystals with a gap, this method's works of separation did worse than predicting no change. They are those of ideal, clean faces, and can be many times the measured ones, above all on diamond, SiC and nitrides.", "warnings": ["Nothing tests how far the two crystals would react in time, or whether this interface could be grown. Other faces, endings or oxygen contents can give very different values."], "caution": "Some of these results are doubtful; see the notes after them.", "substrate": {"formula": "Ag2BaSnS4", "space_group": "I222", "lattice_lengths_A": [6.845, 7.15, 8.089], "face": "(001)", "cells_in_the_ending": 1, "outer_planes_before_relaxing": "AgS₂, BaSn at 1.5 Å, AgS₂ at 3.0 Å", "on_the_relaxed_bare_face": "each element's outermost atom lies at a depth of 0.0 Å for S, 0.1 Å for Ag, 1.2 Å for Sn and 1.5 Å for Ba", "hse06_gap_eV": 1.32, "r2scan_rvv10_gap_without_spin_orbit_coupling_eV": 0.72, "spin_orbit_coupling_included": true, "bare_ionisation_energy_eV": 5.13, "bare_electron_affinity_eV": 3.81}, "film": {"formula": "IrO2", "space_group": "P4_2/mnm", "lattice_lengths_A": [4.47, 4.47, 3.159], "face": "(110)", "cells_in_the_ending": 1, "outer_planes_before_relaxing": "O, Ir₂O₂ at 1.2 Å, O at 2.4 Å", "on_the_relaxed_bare_face": "each element's outermost atom lies at a depth of 0.0 Å for O and 1.2 Å for Ir", "note": "The lattice lengths are the unstrained crystal's, and the bare levels the strained film's.", "bare_work_function_eV": 6.03}, "fit": "5 cells of IrO₂(110) on 2 of Ag₂BaSnS₄(001), with [1-11] along [010], in 97.9 Å² and 216 atoms; the film is strained by +1.2% and −3.1% in the plane and +0.9% along its normal", "values": {"electron_barrier_eV": 1.09, "hole_barrier_eV": 0.23, "work_of_separation_J_per_m2": 1.38, "shortest_distance_across_A": 1.68, "interface_dipole_eV": 1.13}, "standard_errors": {"electron_barrier_eV": 0.2, "hole_barrier_eV": 0.2, "interface_dipole_eV": 0.2}, "definitions": {"electron_barrier_eV": "The substrate's conduction edge less the Fermi level.", "hole_barrier_eV": "The Fermi level less the substrate's valence edge.", "work_of_separation_J_per_m2": "The energy to part the interface into two relaxed slabs, with the film still strained.", "shortest_distance_across_A": "The shortest distance between an atom of the substrate and one of the film.", "interface_dipole_eV": "How far joining raises the film's levels against the substrate's, from where a common vacuum level puts them.", "standard_errors": "Rough allowances for tied endings, a field in a slab, charge in r²SCAN's bands or a semimetal's gap on the k-mesh. They aren't statistical, and leave out the method's own error."}, "search": ["the learned potential PET-MAD, with D3's dispersion, relaxed 32 placings, and has a work of separation of 1.24 J/m² for this one", "Ag₂BaSnS₄ ends, before relaxing and in one cell of its face, in AgS₂, BaSn at 1.5 Å, AgS₂ at 3.0 Å", "IrO₂ ends, before relaxing and in one cell of its face, in O, Ir₂O₂ at 1.2 Å, O at 2.4 Å"], "other_endings": [], "bonding": "shortest distance across 1.68 Å (O–S, the film's atom first); contacts within 1.17 times their covalent radii and 0.7 Å of both atoms' shortest: O–S 1.0 per nm² at 1.68 Å, O–Sn 1.0 per nm² at 2.15 Å, Ir–S 3.1 per nm² at 2.28–2.34 Å, O–Ba 3.1 per nm² at 2.49–2.67 Å, Ir–Ag 2.0 per nm² at 2.65–3.02 Å", "structure": {"cell_A": [[0.0, 7.15, 0.0], [-13.69, 0.0, 0.0], [0.0, 0.0, 50.4]], "symbols": "Ag S S Ba Sn S S Ag Ag S S Ba Sn S S Ag Ag S S Ba Sn S S Ag Ag S S Ba Sn S S Ag Ag S S Ba Sn S S Ag Ag S S Ba Sn S S Ag Ag S S Ba Sn S S Ag Ag S S Ba Sn S S Ag Ag S S Ba Sn S S Ag Ag S S Ba Sn S S Ag Ag S S Ba Sn S S Ag Ag S S Ba Sn S S Ag O Ir Ir O O O O Ir Ir O O O O Ir Ir O O O O Ir Ir O O O O Ir Ir O O O O Ir Ir O O O O Ir Ir O O O O Ir Ir O O O O Ir Ir O O O O Ir Ir O O O O Ir Ir O O O O Ir Ir O O O O Ir Ir O O O O Ir Ir O O O O Ir Ir O O O O Ir Ir O O O O Ir Ir O O O O Ir Ir O O O O Ir Ir O O O O Ir Ir O O O", "substrate_atoms": 96, "positions_from_the_learned_potential_A": [[-6.85, 0.02, 7.3], [-1.93, 1.41, 7.23], [-4.94, 5.76, 7.23], [-6.84, 3.58, 8.74], [-3.43, 0.01, 8.48], [-2.08, 5.75, 9.93], [-4.77, 1.41, 9.95], [-6.85, 0.01, 10.26], [-3.43, 3.58, 11.07], [-5.47, 4.99, 11.3], [-1.38, 2.16, 11.29], [-3.42, 0.0, 12.65], [-6.85, 3.58, 12.65], [-5.45, 2.18, 14.03], [-1.39, 4.97, 14.03], [-3.42, 3.58, 14.17], [-6.85, 0.0, 15.17], [-2.03, 1.39, 15.32], [-4.81, 5.76, 15.32], [-6.85, 3.58, 16.7], [-3.42, 0.0, 16.7], [-2.03, 5.76, 18.07], [-4.81, 1.39, 18.07], [-6.85, 0.0, 18.22], [-3.42, 3.58, 19.22], [-5.45, 4.97, 19.36], [-1.39, 2.18, 19.36], [-3.42, 0.0, 20.74], [-6.85, 3.58, 20.74], [-5.45, 2.18, 22.12], [-1.39, 4.97, 22.12], [-3.42, 3.58, 22.26], [-6.85, 0.0, 23.26], [-2.03, 1.39, 23.41], [-4.81, 5.76, 23.41], [-6.85, 3.58, 24.79], [-3.42, 0.0, 24.79], [-2.09, 5.66, 26.13], [-4.82, 1.41, 26.14], [-6.88, 0.05, 26.22], [-3.54, 3.58, 26.93], [-5.55, 5.12, 27.42], [-1.52, 2.06, 27.24], [-3.5, 7.04, 28.95], [-7.21, 3.96, 28.72], [-6.06, 2.43, 30.13], [-1.92, 4.28, 29.51], [-3.86, 3.05, 29.76], [-0.01, 0.02, 7.3], [-8.77, 1.41, 7.23], [-11.78, 5.76, 7.23], [-13.69, 3.58, 8.74], [-10.27, 0.01, 8.48], [-8.93, 5.75, 9.93], [-11.61, 1.41, 9.95], [-0.0, 0.01, 10.26], [-10.27, 3.58, 11.07], [-12.31, 4.99, 11.3], [-8.23, 2.16, 11.29], [-10.27, 0.0, 12.65], [0.0, 3.58, 12.65], [-12.3, 2.18, 14.03], [-8.24, 4.97, 14.03], [-10.27, 3.58, 14.17], [0.0, 0.0, 15.17], [-8.88, 1.39, 15.32], [-11.66, 5.76, 15.32], [0.0, 3.58, 16.7], [-10.27, 0.0, 16.7], [-8.88, 5.76, 18.07], [-11.66, 1.39, 18.07], [0.0, 0.0, 18.22], [-10.27, 3.58, 19.22], [-12.3, 4.97, 19.36], [-8.24, 2.18, 19.36], [-10.27, 0.0, 20.74], [0.0, 3.58, 20.74], [-12.3, 2.18, 22.12], [-8.24, 4.97, 22.12], [-10.27, 3.58, 22.26], [0.0, 0.0, 23.26], [-8.88, 1.39, 23.41], [-11.66, 5.76, 23.41], [0.0, 3.58, 24.79], [-10.27, 0.0, 24.79], [-8.9, 5.76, 26.17], [-11.72, 1.23, 26.24], [-0.05, 7.02, 26.38], [-10.31, 3.58, 27.04], [-12.48, 4.36, 27.79], [-8.17, 2.34, 27.18], [-9.36, 0.42, 29.22], [-13.67, 2.63, 29.14], [-0.37, 0.3, 30.0], [-9.17, 4.56, 29.98], [-12.15, 5.65, 29.87], [-3.36, 1.84, 43.17], [-1.98, 4.71, 41.91], [-4.72, 2.57, 42.0], [-3.91, 4.34, 42.04], [-2.8, 6.51, 42.03], [-3.36, 1.84, 40.72], [-2.02, 4.64, 39.99], [-3.37, 1.81, 38.77], [-3.38, 5.39, 38.77], [-2.56, 7.15, 38.79], [-4.19, 3.62, 38.76], [-2.01, 4.67, 37.53], [-3.38, 1.81, 36.81], [-2.0, 4.67, 35.57], [-4.75, 2.53, 35.57], [-3.93, 4.29, 35.58], [-2.81, 6.48, 35.56], [-3.36, 1.82, 34.35], [-2.01, 4.67, 33.62], [-3.36, 1.81, 32.36], [-3.4, 5.41, 32.36], [-2.56, 0.02, 32.22], [-4.19, 3.62, 32.37], [-1.88, 4.87, 31.08], [-6.1, 3.27, 43.17], [-4.72, 6.14, 41.91], [-7.46, 4.0, 42.0], [-6.64, 5.77, 42.04], [-5.54, 0.79, 42.03], [-6.1, 3.27, 40.72], [-4.76, 6.07, 39.99], [-6.11, 3.24, 38.77], [-6.11, 6.82, 38.77], [-5.3, 1.43, 38.79], [-6.93, 5.05, 38.76], [-4.74, 6.1, 37.53], [-6.11, 3.24, 36.81], [-4.74, 6.1, 35.57], [-7.48, 3.96, 35.56], [-6.66, 5.72, 35.58], [-5.56, 0.77, 35.55], [-6.1, 3.3, 34.33], [-4.75, 6.06, 33.61], [-6.12, 3.14, 32.36], [-6.13, 6.75, 32.34], [-5.28, 1.35, 32.48], [-6.92, 4.97, 32.23], [-4.73, 6.12, 31.06], [-8.83, 4.7, 43.17], [-7.46, 0.42, 41.91], [-10.2, 5.43, 42.0], [-9.38, 0.05, 42.04], [-8.28, 2.22, 42.03], [-8.84, 4.7, 40.72], [-7.5, 0.35, 39.99], [-8.85, 4.67, 38.77], [-8.85, 1.1, 38.77], [-8.04, 2.86, 38.79], [-9.66, 6.48, 38.76], [-7.48, 0.38, 37.53], [-8.85, 4.67, 36.81], [-7.48, 0.38, 35.57], [-10.21, 5.39, 35.57], [-9.4, 7.15, 35.58], [-8.29, 2.19, 35.55], [-8.84, 4.68, 34.31], [-7.5, 0.31, 33.62], [-8.86, 4.62, 32.29], [-8.86, 1.04, 32.39], [-8.06, 2.79, 32.39], [-9.68, 6.44, 32.28], [-7.55, 0.25, 31.13], [-11.57, 6.13, 43.17], [-10.2, 1.85, 41.91], [-12.94, 6.86, 42.0], [-12.12, 1.48, 42.04], [-11.01, 3.65, 42.03], [-11.57, 6.13, 40.72], [-10.24, 1.78, 39.99], [-11.59, 6.1, 38.77], [-11.59, 2.53, 38.77], [-10.78, 4.29, 38.79], [-12.4, 0.76, 38.76], [-10.22, 1.81, 37.53], [-11.59, 6.1, 36.81], [-10.22, 1.81, 35.57], [-12.96, 6.82, 35.57], [-12.15, 1.43, 35.58], [-11.03, 3.62, 35.56], [-11.57, 6.12, 34.38], [-10.23, 1.79, 33.62], [-11.59, 6.09, 32.36], [-11.58, 2.51, 32.35], [-10.79, 4.28, 32.35], [-12.38, 0.74, 32.35], [-10.24, 1.75, 31.12], [-0.62, 0.41, 43.17], [-12.94, 3.28, 41.91], [-1.99, 1.14, 42.0], [-1.17, 2.91, 42.04], [-0.06, 5.08, 42.03], [-0.62, 0.41, 40.72], [-12.97, 3.21, 39.99], [-0.64, 0.38, 38.77], [-0.64, 3.96, 38.77], [-13.51, 5.72, 38.79], [-1.45, 2.19, 38.76], [-12.96, 3.24, 37.53], [-0.64, 0.38, 36.81], [-12.96, 3.24, 35.57], [-2.0, 1.1, 35.56], [-1.19, 2.86, 35.57], [-0.08, 5.06, 35.56], [-0.65, 0.39, 34.31], [-12.97, 3.21, 33.62], [-0.61, 0.39, 32.28], [-0.62, 3.97, 32.4], [-13.5, 5.73, 32.43], [-1.45, 2.21, 32.21], [-12.94, 3.33, 31.02]], "relaxed_positions_A": [[-6.85, 0.02, 7.3], [-1.93, 1.41, 7.23], [-4.94, 5.76, 7.23], [-6.84, 3.58, 8.74], [-3.43, 0.01, 8.48], [-2.08, 5.75, 9.93], [-4.77, 1.41, 9.95], [-6.85, 0.01, 10.26], [-3.43, 3.58, 11.07], [-5.47, 4.99, 11.3], [-1.38, 2.16, 11.29], [-3.42, 0.0, 12.65], [-6.85, 3.58, 12.65], [-5.45, 2.18, 14.03], [-1.39, 4.97, 14.03], [-3.42, 3.58, 14.17], [-6.85, 0.0, 15.17], [-2.03, 1.39, 15.32], [-4.81, 5.76, 15.32], [-6.85, 3.58, 16.7], [-3.42, 0.0, 16.7], [-2.03, 5.76, 18.07], [-4.81, 1.39, 18.07], [-6.85, 0.0, 18.22], [-3.42, 3.58, 19.22], [-5.45, 4.97, 19.36], [-1.39, 2.18, 19.36], [-3.42, 0.0, 20.74], [-6.85, 3.58, 20.74], [-5.45, 2.18, 22.12], [-1.39, 4.97, 22.12], [-3.42, 3.58, 22.26], [-6.85, 0.0, 23.26], [-2.03, 1.39, 23.41], [-4.81, 5.76, 23.41], [-6.85, 3.58, 24.79], [-3.42, 0.0, 24.79], [-2.1, 5.66, 26.13], [-4.82, 1.41, 26.15], [-6.88, 0.03, 26.21], [-3.52, 3.58, 26.89], [-5.53, 5.11, 27.43], [-1.53, 2.04, 27.25], [-3.49, 7.03, 28.93], [-7.23, 3.97, 28.71], [-6.09, 2.42, 30.14], [-1.93, 4.25, 29.53], [-3.91, 3.08, 29.7], [-0.01, 0.02, 7.3], [-8.77, 1.41, 7.23], [-11.78, 5.76, 7.23], [-13.69, 3.58, 8.74], [-10.27, 0.01, 8.48], [-8.93, 5.75, 9.93], [-11.61, 1.41, 9.95], [-0.0, 0.01, 10.26], [-10.27, 3.58, 11.07], [-12.31, 4.99, 11.3], [-8.23, 2.16, 11.29], [-10.27, 0.0, 12.65], [0.0, 3.58, 12.65], [-12.3, 2.18, 14.03], [-8.24, 4.97, 14.03], [-10.27, 3.58, 14.17], [0.0, 0.0, 15.17], [-8.88, 1.39, 15.32], [-11.66, 5.76, 15.32], [0.0, 3.58, 16.7], [-10.27, 0.0, 16.7], [-8.88, 5.76, 18.07], [-11.66, 1.39, 18.07], [0.0, 0.0, 18.22], [-10.27, 3.58, 19.22], [-12.3, 4.97, 19.36], [-8.24, 2.18, 19.36], [-10.27, 0.0, 20.74], [0.0, 3.58, 20.74], [-12.3, 2.18, 22.12], [-8.24, 4.97, 22.12], [-10.27, 3.58, 22.26], [0.0, 0.0, 23.26], [-8.88, 1.39, 23.41], [-11.66, 5.76, 23.41], [0.0, 3.58, 24.79], [-10.27, 0.0, 24.79], [-8.9, 5.76, 26.18], [-11.72, 1.21, 26.26], [-0.08, 7.06, 26.34], [-10.31, 3.56, 27.09], [-12.49, 4.37, 27.79], [-8.17, 2.33, 27.18], [-9.38, 0.42, 29.22], [-13.66, 2.63, 29.13], [-0.35, 0.3, 30.0], [-9.19, 4.54, 29.99], [-12.16, 5.64, 29.86], [-3.36, 1.84, 43.17], [-1.99, 4.71, 41.91], [-4.73, 2.56, 42.0], [-3.91, 4.34, 42.04], [-2.8, 6.51, 42.03], [-3.36, 1.84, 40.72], [-2.03, 4.64, 39.99], [-3.38, 1.81, 38.78], [-3.38, 5.38, 38.77], [-2.57, 7.15, 38.79], [-4.19, 3.62, 38.76], [-2.01, 4.67, 37.53], [-3.38, 1.81, 36.81], [-2.01, 4.67, 35.57], [-4.75, 2.53, 35.57], [-3.93, 4.29, 35.57], [-2.82, 6.48, 35.57], [-3.37, 1.81, 34.35], [-2.01, 4.67, 33.62], [-3.37, 1.82, 32.39], [-3.39, 5.41, 32.37], [-2.55, 0.03, 32.26], [-4.2, 3.62, 32.35], [-1.86, 4.88, 31.09], [-6.1, 3.27, 43.17], [-4.73, 6.14, 41.91], [-7.47, 3.99, 42.0], [-6.65, 5.77, 42.04], [-5.54, 0.79, 42.03], [-6.1, 3.27, 40.72], [-4.76, 6.07, 39.99], [-6.12, 3.24, 38.78], [-6.12, 6.81, 38.77], [-5.3, 1.43, 38.79], [-6.93, 5.05, 38.76], [-4.75, 6.1, 37.53], [-6.12, 3.24, 36.81], [-4.74, 6.1, 35.57], [-7.49, 3.96, 35.57], [-6.67, 5.72, 35.58], [-5.56, 0.76, 35.56], [-6.11, 3.29, 34.35], [-4.75, 6.07, 33.61], [-6.12, 3.16, 32.36], [-6.13, 6.76, 32.36], [-5.29, 1.35, 32.48], [-6.92, 4.99, 32.27], [-4.73, 6.13, 31.08], [-8.84, 4.7, 43.17], [-7.46, 0.42, 41.91], [-10.2, 5.42, 42.0], [-9.39, 0.05, 42.04], [-8.28, 2.22, 42.03], [-8.84, 4.7, 40.72], [-7.5, 0.35, 39.99], [-8.85, 4.67, 38.78], [-8.86, 1.09, 38.77], [-8.04, 2.86, 38.79], [-9.67, 6.48, 38.76], [-7.49, 0.38, 37.53], [-8.86, 4.67, 36.81], [-7.48, 0.38, 35.57], [-10.22, 5.38, 35.58], [-9.41, 7.15, 35.58], [-8.3, 2.19, 35.56], [-8.84, 4.68, 34.33], [-7.49, 0.32, 33.62], [-8.86, 4.63, 32.3], [-8.87, 1.04, 32.39], [-8.06, 2.8, 32.4], [-9.68, 6.44, 32.31], [-7.54, 0.27, 31.15], [-11.58, 6.13, 43.17], [-10.2, 1.85, 41.91], [-12.94, 6.86, 42.0], [-12.12, 1.48, 42.04], [-11.02, 3.65, 42.03], [-11.58, 6.13, 40.72], [-10.24, 1.78, 39.99], [-11.59, 6.1, 38.78], [-11.59, 2.52, 38.77], [-10.78, 4.29, 38.79], [-12.41, 0.76, 38.76], [-10.22, 1.81, 37.53], [-11.59, 6.1, 36.81], [-10.23, 1.81, 35.57], [-12.97, 6.82, 35.58], [-12.15, 1.43, 35.58], [-11.04, 3.62, 35.57], [-11.58, 6.11, 34.39], [-10.24, 1.79, 33.62], [-11.58, 6.09, 32.41], [-11.58, 2.51, 32.36], [-10.8, 4.28, 32.35], [-12.38, 0.75, 32.38], [-10.26, 1.74, 31.13], [-0.62, 0.41, 43.17], [-12.94, 3.28, 41.91], [-1.99, 1.13, 42.0], [-1.17, 2.91, 42.04], [-0.07, 5.08, 42.03], [-0.62, 0.41, 40.72], [-12.98, 3.21, 39.99], [-0.64, 0.38, 38.78], [-0.64, 3.95, 38.77], [-13.52, 5.72, 38.79], [-1.45, 2.19, 38.76], [-12.96, 3.24, 37.53], [-0.64, 0.38, 36.81], [-12.96, 3.24, 35.57], [-2.0, 1.09, 35.57], [-1.19, 2.86, 35.57], [-0.09, 5.05, 35.57], [-0.65, 0.39, 34.32], [-12.96, 3.22, 33.61], [-0.6, 0.4, 32.27], [-0.61, 3.98, 32.4], [-13.48, 5.73, 32.4], [-1.45, 2.22, 32.24], [-12.93, 3.32, 31.03]], "largest_force_eV_per_A": 0.076}, "notes_on_the_results": {"warnings": ["The Fermi level has reached r²SCAN's own valence band, whose carriers hold it back, so the barriers are less sure. The edges are read just behind the relaxed atoms.", "The joined cell has rearranged, moving an atom of Ag in Ag₂BaSnS₄ by 2.8 Å, and another search could end elsewhere.", "The crystals have begun to react or mix, and the values include that. These atoms have lost at least half of their shortest bonds to their own crystal, and are bonded to the other: 1 S of Ag₂BaSnS₄ (from Ag to Ir)."]}, "run_times": ["structure search with the learned potential PET-MAD and D3 (216 atoms): 795 s on 16 vCPUs (AMD EPYC).", "r²SCAN+rVV10 potentials and edges of a bulk crystal in our DFT code (8 atoms): 7 s on 16 vCPUs (AMD EPYC).", "HSE06 band edges of a bulk crystal in our DFT code (8 atoms): 9 s on 16 vCPUs (AMD EPYC).", "r²SCAN+rVV10 relaxation of a slab in our DFT code, 3 runs (96 to 216 atoms): 64 to 803 s each on 16 vCPUs (AMD EPYC).", "r²SCAN+rVV10 single point of a slab in our DFT code (216 atoms): 328 s on 60 vCPUs (Intel Xeon).", "r²SCAN+rVV10 single point of a slab in our DFT code, 2 runs (96 to 120 atoms): 104 to 114 s each on 16 vCPUs (AMD EPYC)."]}